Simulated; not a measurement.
{"series": "Adsorption of Cl on monoclinic HfO₂(001)", "what_changes": "how the surface is ended", "about": "These values are gathered from the members' own records, and the series may have further members that aren't given here. A pair of members is compared in the methods that have both. The methods disagree on it if two put it in opposite orders, each by more than any stated margin, and it's otherwise too close to tell if one is within that margin. Signs are counted likewise. A percentage is null where the mean size is within the margin. Agreement between methods doesn't show that they're right.", "quantities": [{"quantity": "adsorption energy, in eV", "methods_and_checks": ["Plane-wave PAW DFT, with one adsorbate in a periodic slab's cell. A learned potential proposed the poses, r²SCAN+rVV10 relaxed the best, and the other functionals took its lowest structure, which they relaxed again on metals and left as it was elsewhere, so another form may be lower in them. Each value is for the lowest structure found in which the adsorbate stays whole, counted from the clean slab and the free adsorbate, and is negative for binding. A member that reacted in every start, or in effect in its lowest structure, is missing. Reactions weren't searched for and no barrier was calculated, so a member with no remark on a lower product may be only metastable too. Members can also differ in their cell, as each one's coverage shows, and unlike surfaces in their slab's thickness and in how fully they're ended."], "members": [{"member": "bare monoclinic HfO₂(001)", "note": "0.9 per nm²; Cl bonded to the surface's Hf at 2.49 Å, with 1 Hf–O bond of the slab opened; counted from a metastable form of the clean slab; its class is unchecked against measurements", "r²SCAN+rVV10": -2.38, "rev-vdW-DF2": -2.09, "RPBE-D3": -1.83, "HSE06-D3": -2.25, "ωB97M-V": -2.02}, {"member": "fluorinated monoclinic HfO₂(001), with 7.6 bridging F per nm²", "note": "0.9 per nm²; Cl bonded to the surface's Hf at 2.54 Å; counted from a metastable form of the clean slab; its class is unchecked against measurements", "r²SCAN+rVV10": -1.2, "rev-vdW-DF2": -1.17, "RPBE-D3": -0.96, "HSE06-D3": -1.01, "ωB97M-V": -0.82}, {"member": "aminated monoclinic HfO₂(001), with 3.8 bridging NH₂ and 3.8 bridging OH per nm²", "note": "0.9 per nm²; Cl bonded to the surface's Hf at 2.60 Å; counted from a metastable form of the clean slab; its class is unchecked against measurements", "r²SCAN+rVV10": -1.57, "rev-vdW-DF2": -1.52, "RPBE-D3": -1.43, "HSE06-D3": -1.35, "ωB97M-V": -1.15}, {"member": "hydroxylated monoclinic HfO₂(001), with 7.6 bridging OH per nm²", "note": "0.9 per nm²; Cl bonded to the surface's Hf at 2.60 Å, hydrogen-bonded; its class is unchecked against measurements", "r²SCAN+rVV10": -1.4, "rev-vdW-DF2": -1.36, "RPBE-D3": -1.13, "HSE06-D3": -1.23, "ωB97M-V": -1.0}], "agreement": {"margin": 0.05, "all methods": {"on_each_member's_sign": {"agree": 4, "disagree": 0}, "on_each_pair's_order": {"agree": 6, "disagree": 0}}, "rev-vdW-DF2 against r²SCAN+rVV10": {"on_each_member's_sign": {"agree": 4, "disagree": 0}, "on_each_pair's_order": {"agree": 6, "disagree": 0}, "mean_difference": 0.102, "mean_absolute_difference_as_percent_of_the_mean_size": 6.3, "mean_absolute_difference_in_changes_between_members_as_percent_of_their_mean_size": 21.3}, "RPBE-D3 against r²SCAN+rVV10": {"on_each_member's_sign": {"agree": 4, "disagree": 0}, "on_each_pair's_order": {"agree": 6, "disagree": 0}, "mean_difference": 0.3, "mean_absolute_difference_as_percent_of_the_mean_size": 18.3, "mean_absolute_difference_in_changes_between_members_as_percent_of_their_mean_size": 34.0}, "HSE06-D3 against r²SCAN+rVV10": {"on_each_member's_sign": {"agree": 4, "disagree": 0}, "on_each_pair's_order": {"agree": 6, "disagree": 0}, "mean_difference": 0.177, "mean_absolute_difference_as_percent_of_the_mean_size": 10.8, "mean_absolute_difference_in_changes_between_members_as_percent_of_their_mean_size": 7.8}, "ωB97M-V against r²SCAN+rVV10": {"on_each_member's_sign": {"agree": 4, "disagree": 0}, "on_each_pair's_order": {"agree": 6, "disagree": 0}, "mean_difference": 0.39, "mean_absolute_difference_as_percent_of_the_mean_size": 23.8, "mean_absolute_difference_in_changes_between_members_as_percent_of_their_mean_size": 5.4}}}]}